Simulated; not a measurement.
{"formula": "NaScB14", "space_group": "Imma", "property": "band gap", "method": {"name": "HSE06, without phonons or spin–orbit coupling, but for the values that name the coupling", "program": "dft", "known_error": "In our tests on 150 semiconductors to which it gave 1 to 4 eV, HSE06 missed the measured gap by 0.3 eV on average, and was up to about 1 eV too narrow in ionic ones."}, "notes": ["Coordinates of k are in the reciprocal axes of the conventional cell."], "values": {"band_gap_eV": 1.06, "gap_type": "indirect", "valence_top_at": "zone-boundary point k = (0, 0.5, 0.5)", "conduction_bottom_at": "Γ", "least_direct_gap_eV": 1.3, "least_direct_gap_at": "Γ", "band_gap_with_spin_orbit_eV": 1.06}, "structure": {"cell": {"a": 6, "b": 10.678, "c": 8.191}, "sites": [["Na", "4e", 0, 0.25, 0.6518], ["Sc", "4c", 0.25, 0.25, 0.25], ["B", "8h", 0, 0.0803, 0.1709], ["B", "8h", 0, 0.1343, 0.3851], ["B", "8h", 0, 0.1655, 0.9739], ["B", "16j", 0.1566, 0.0616, 0.8361], ["B", "16j", 0.2448, 0.0762, 0.0436]], "relaxed_in": "r²SCAN", "starting_structure": "a guess, made by putting other elements into another crystal's structure, and relaxing or resizing it with learned potentials"}, "ground_state": {"method": "r²SCAN", "program": "dft", "energy_above_hull_meV_per_atom": 0, "band_gap_eV": 0.64, "magnetic_order": "none"}, "notes_on_the_results": {"notes": ["Spin–orbit coupling doesn't change the gap in r²SCAN on this structure, and so is taken not to change HSE06's."]}, "run_times": {"this_property": ["HSE06 single point with band energies (32 atoms, 75 k-points, bands at 2 k-points): 36 s on 16 vCPUs (Intel Xeon).", "r²SCAN+SOC single point with band energies (32 atoms, 72 k-points, with a search for the band edges over many further k-points): 26 s on 16 vCPUs (Intel Xeon).", "Together these used 17 vCPU-minutes.", "Of these, the runs added for a study of the band edges with spin–orbit coupling (methods run: r²SCAN+SOC) used 6.9 vCPU-minutes.", "A calculation may also rest on runs that weren't added for it."]}}